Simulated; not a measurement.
{"property": "ideal tensile strength", "host": "Ru", "host_structure": "hcp", "load": "tension along [0 0 0 1]", "guest": "Os on 1 of 16 Ru sites", "cell": "Ru15Os", "series": ["The ideal strength of hcp Ru in tension along [0 0 0 1], with a guest on 1 of 16 Ru sites", "The ideal strength of hcp Ru in tension along [0 0 0 1], by its share of Os on Ru sites"], "definition": "The crystal is stretched along [0 0 0 1], which is z, with its atoms and the other five stresses relaxed. The x axis is along [2 -1 -1 0]. The guests form an ordered, neutral superlattice, whether or not so much would dissolve. Its planes of guests can set the peak, so a random solution's strength may be quite different. The ideal strength is the first peak of the true stress against the engineering strain, along a path that keeps the cell's periodicity and the symmetry that the load leaves. It is an upper bound for a crystal with no defects, and real ones usually fail far below it.", "method": "r²SCAN, PBEsol and RPBE each relaxed the crystal and followed its own path, in VASP 6.6.1 (a patched build), in a cell of 16 atoms with 486 k-points and Methfessel–Paxton smearing of 0.2 eV. All values are from plane waves to 600 eV and the PAW datasets Ru_sv_GW and Os_sv_GW. Stresses were corrected for the basis's Pulay stress. An optimiser of ours relaxed whatever the load's symmetry leaves free, until what was left should change the stress by about 1% or 0.02 GPa, though a point, even the peak, can be some 6% high where the crystal is about to give way. The highest point was then nudged, within that symmetry, and relaxed again more tightly. A fall of under 2% or 0.12 GPa isn't counted as a peak. The peak is the highest calculated point, so its strain can be off by half a step, and its stress can be about 2% low. The runs had no spin, and at the highest stress a start from parallel moments found no lower state. With no load, the cell was also relaxed from a shake, which found nothing over 0.015 eV lower. The pure host that it's compared with was followed in the same supercell, with only the symmetry of the guest's site, so that it too can give way by a soft phonon that those allow. The pure host's path, on its own usual k-mesh, was tested near its highest stress, and further back if it was unstable there. The test took the phonons by finite displacements (Phonopy), at the 18 wavevectors of a supercell of 36 atoms with 216 k-points, and long waves in every direction from the elastic constants under that stress. It misses instabilities at other wavevectors, and any that has healed by that strain. Wavevectors are in the conventional cell's reciprocal vectors. There is no spin–orbit coupling, zero-point motion or temperature.", "known_errors": "Values of this sort haven't been checked against measurements. In a sample of cases, a finer k-mesh with less smearing moved most peaks by under 1%, but several metals' by up to 7%. Where a curve pauses, the mesh can also decide whether that pause counts as the first peak, and so change the value severalfold. Single points in a second code, our DFT code, on the same structures gave most peak stresses within 2%, and all over 1 GPa within 6%. A metal's first slope is less certain than its peak. In tests of a metal with a guest, the finer mesh moved changes from the pure host of under 20% by up to 2 percentage points, so a smaller change means little.", "peak_stress_GPa": {"r2SCAN": 44.7, "PBEsol": 47.0, "RPBE": 39.3}, "strain_at_the_peak_percent": {"r2SCAN": 10.4, "PBEsol": 10.6, "RPBE": 10.5}, "how_the_path_ends": {"r2SCAN, PBEsol and RPBE": "The stress passes through a smooth peak."}, "earlier_instability": "Whether a distortion that the path forbids sets in earlier wasn't tested. In r²SCAN, in the pure host, the path becomes unstable at about 7.2% strain and 34.7 GPa, which is 65% of its highest stress of 53.2 in its own cell, by a soft phonon at q = (0, 0.333, 0). So the guest's cell may not reach its peak either.", "pure_host_peak_stress_on_the_same_k_points_GPa": {"r2SCAN": 45.5, "PBEsol": 47.7, "RPBE": 39.8}, "agreement_on_the_change": "Every method is within 2 percentage points of zero.", "unstrained_crystal": {"space_group": "P-6m2 (187)", "conventional_cell_to_which_the_indices_refer_as_a_mean_over_the_supercell": {"r2SCAN": {"a_ang": 2.705, "c_ang": 4.267, "gamma": 120.0}, "PBEsol": {"a_ang": 2.693, "c_ang": 4.254, "gamma": 120.0}, "RPBE": {"a_ang": 2.736, "c_ang": 4.317, "gamma": 120.0}}, "volume_that_the_guest_adds_good_to_about_1_r2SCAN_ang3": 0.5, "structure_r2SCAN": {"cell_ang": [[5.41, 0.0, 0.0], [-2.705, 4.685, 0.0], [0.0, 0.0, 8.534]], "atoms_ang": ["Ru 1.354 0.780 3.198", "Ru 0.000 1.562 5.334", "Ru 1.354 0.780 7.470", "Ru -1.358 3.901 1.067", "Ru 0.000 3.125 3.198", "Ru -1.355 3.903 5.334", "Ru 0.000 3.125 7.470", "Ru 2.705 1.568 1.067", "Ru 4.056 0.780 3.198", "Ru 2.705 1.564 5.334", "Ru 4.056 0.780 7.470", "Ru 1.358 3.901 1.067", "Ru 2.705 3.124 3.208", "Ru 1.355 3.903 5.334", "Ru 2.705 3.124 7.460", "Os 0.000 1.562 1.067"]}}, "path_r2SCAN": {"columns": ["strain_percent", "stress_GPa", "energy_meV_per_atom", "volume_change_percent", "strain_along_x_percent", "strain_along_y_percent", "the_Ru–Ru_bond_that_stretches_most_ang"], "rows": ["0.0 | 0.0 | 0.0 | 0.0 | 0.0 | 0.0 | 2.646", "1.0 | 5.84 | 2.4 | 0.5 | -0.2 | -0.2 | 2.662", "2.5 | 14.1 | 14.9 | 1.4 | -0.5 | -0.5 | 2.686", "5.0 | 26.5 | 57.1 | 3.0 | -1.0 | -1.0 | 2.729", "7.5 | 37.1 | 122.7 | 4.7 | -1.3 | -1.3 | 2.773", "8.8 | 41.4 | 162.9 | 5.5 | -1.5 | -1.5 | 2.798", "10.0 | 44.5 | 206.7 | 6.4 | -1.7 | -1.7 | 2.859", "10.4 | 44.7 | 222.6 | 6.6 | -1.7 | -1.7 | 2.895", "10.9 | 44.4 | 240.0 | 6.9 | -1.8 | -1.8 | 2.935", "12.5 | 43.7 | 296.0 | 7.8 | -2.1 | -2.1 | 3.025", "15.0 | 41.5 | 381.3 | 9.1 | -2.6 | -2.6 | 3.131"]}, "path_PBEsol_strain_percent_and_stress_GPa": "0.0 0.0; 1.0 6.0; 2.5 14.5; 5.0 27.3; 7.5 38.1; 10.0 46.6; 10.3 46.3; 10.6 47.0; 11.2 46.3; 12.5 46.7; 15.0 44.8", "path_RPBE_strain_percent_and_stress_GPa": "0.0 -0.01; 1.0 5.2; 2.5 12.5; 5.0 23.5; 7.5 32.8; 8.8 36.4; 10.0 39.0; 10.5 39.3; 11.1 38.9; 12.5 38.4; 15.0 37.0", "at_the_highest_stress_r2SCAN": {"space_group": "P-6m2 (187)", "stresses_xx_yy_zz_yz_xz_xy_GPa_tension_positive": [0.0, 0.0, 44.7, 0.0, 0.0, 0.0], "bonds_in_the_cell_with_their_lengths_unstrained_and_here_ang": ["6 Ru–Ru: 2.65 to 2.89", "18 Ru–Ru: 2.65 to 2.86", "6 Ru–Os: 2.64 to 2.77", "12 Ru–Ru: 2.64 to 2.77", "6 Ru–Ru: 2.64 to 2.73", "3 Ru–Ru: 2.70 to 2.67", "6 Ru–Ru: 2.70 to 2.66", "2 more sets", "6 Ru–Os: 2.71 to 2.66", "3 Ru–Ru: 2.69 to 2.64", "3 Ru–Ru: 2.71 to 2.64"], "structure": {"cell_ang": [[5.316, 0.0, 0.0], [-2.658, 4.604, 0.0], [0.0, 0.0, 9.425]], "atoms_ang": ["Ru 1.328 0.768 3.479", "Ru 0.000 1.535 5.891", "Ru 1.328 0.768 8.302", "Ru -1.337 3.832 1.178", "Ru 0.000 3.068 3.479", "Ru -1.321 3.841 5.891", "Ru 0.000 3.068 8.302", "Ru 2.658 1.544 1.178", "Ru 3.988 0.768 3.479", "Ru 2.658 1.526 5.891", "Ru 3.988 0.768 8.302", "Ru 1.337 3.832 1.178", "Ru 2.658 3.069 3.638", "Ru 1.321 3.841 5.891", "Ru 2.658 3.069 8.143", "Os 0.000 1.535 1.178"]}}, "run_times": ["r²SCAN relaxation of the crystal, in VASP, 2 runs (2 atoms): 38 to 491 s each on 16 vCPUs (AMD EPYC).", "r²SCAN relaxations of the crystal with its guest, in VASP (16 atoms): 3,145 s on 32 vCPUs (AMD EPYC).", "r²SCAN relaxations along the path, in VASP, 13 runs (16 atoms): 1,217 to 3,888 s each on 32 vCPUs (AMD EPYC, Intel Xeon).", "r²SCAN relaxations along the path, in VASP (2 atoms): 994 s on 16 vCPUs (AMD EPYC).", "r²SCAN phonons and stiffness of the unstrained crystal, in VASP (36 atoms): 9,406 s on 32 vCPUs (AMD EPYC).", "r²SCAN phonons and stiffness of the strained crystal, in VASP, 4 runs (36 atoms): 5,567 to 13,178 s each on 32 vCPUs (AMD EPYC, Intel Xeon).", "r²SCAN relaxation of the crystal, in VASP (16 atoms): 401 s on 32 vCPUs (Intel Xeon).", "r²SCAN single point at the peak, and a trial of moments, in VASP (16 atoms): 1,047 s on 32 vCPUs (AMD EPYC).", "PBEsol relaxation of the crystal, in VASP, 2 runs (16 atoms): 425 to 489 s each on 32 vCPUs (AMD EPYC).", "PBEsol relaxations along the path, in VASP, 9 runs (16 atoms): 788 to 1,646 s each on 32 vCPUs (AMD EPYC, Intel Xeon).", "RPBE relaxation of the crystal, in VASP, 2 runs (16 atoms): 313 to 450 s each on 32 vCPUs (AMD EPYC, Intel Xeon).", "RPBE relaxations along the path, in VASP, 9 runs (16 atoms): 1,022 to 1,871 s each on 32 vCPUs (AMD EPYC, Intel Xeon)."]}